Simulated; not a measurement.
{"what": "One Ar atom of 35 eV hits bare Si(100), with buckled dimers (p(2×2)), after adding 13.5 F per nm², along the normal, as an ion from a plasma would", "aimed_at": "a point 0.1 Å from the middle of the widest gap between the top atoms", "series": "Other records change one of the energy, the projectile, the angle, the aim and the surface.", "method": "Born–Oppenheimer dynamics on r²SCAN forces from plane-wave PAW DFT in VASP, at a cutoff of 400 eV, with the PAW files Si_GW, H_GW, F_GW_new and Ar_GW, the Γ point, Gaussian smearing of 0.08 eV and no dipole correction. Our script moved the atoms by velocity Verlet, with a varying time step. The slab was relaxed in r²SCAN, to forces of 0.04 eV/Å, and starts at rest, with no thermal or zero-point motion. The Ar arrives as a neutral atom with 35 eV far from the surface, and stands for an ion that has been neutralised on its way in. The atoms at the slab's back are on weak springs, with friction and a mass of at least 16 daltons, so that they take up the shock as a deep solid would. Atoms over 6.1 Å to the side of the first contact have a weaker friction, which takes up what would have spread sideways, unless the projectile has touched them or they're off their sites. Spin-polarised states are tried as atoms come loose. They're also tried every 70 steps while a bond is broken. From 477 fs on, up to 32 more trials come every four steps while a recoil of B, C, N, O, S, Se, Mo or W that has been torn from its bonds has no moment, or has come back with a high spin (when a lower one is tried), and up to 20 of them every ten steps while a bond is broken and there's no spin. A torn recoil counts as loose. If a trial's state is lower, and the atom or group that gains the moment is loose, that gets the difference back as motion, having been pulled back by too high a state. Otherwise the difference is lost. Whatever comes clear of the slab is taken out of the cell, and its energy is corrected for the rest of its way by calculating it and the slab apart. The run ends 60 fs after the last atom had 1 eV or was on its way out, or at a limit of time or steps. It goes on for up to 510 fs after the hardest collision while a halogen, or a projectile heavier than He, is driven in and most of the energy is potential, since it may then rebound. This one reached its limit at 702 fs, and was continued while something was on its way out, for up to half as long again. If a bond has changed, an atom other than H is over 2 Å from its place, or the slab has gained or lost an atom, it's then relaxed with its back held, which is a sudden quench.", "surface": "The slab was cut from the bulk crystal, with 7 atomic layers and an H-capped back. The lowest 2 layers and their H are held. The p(2×2) buckling stands in for the real face's closely related c(4×2). The modified layer is the lowest of 15,369 structures that a search on learned potentials tried, of which r²SCAN+rVV10 in our DFT code relaxed and ranked the best. It needn't be the form that a plasma leaves. For this impact it was repeated sideways, to 2 times the area. The cell is Si₁₁₂F₃₂H₃₂, over 236 Å², and 10.9 Å thick. Here only 64 atoms count as its back, and the rest are free. Before the impact, as judged by distance, 32 of the cell's 32 F atoms are already bonded to the host (as 4 SiF, 8 SiF₂ and 4 SiF₃).", "known_errors": "This is one trajectory, and no yield or mean. The first collision changes smoothly with the aim and the energy, but what leaves and what damage stays can change wholly with a shift of a few tenths of an Å, as a real surface's vibrations would bring. The surface is undamaged, where one under a plasma is soon disordered. The electrons stay in their ground state, so an ion's neutralisation energy and any heating of the electrons are left out. Along the part of its path that lies no more than 1 Å outside the slab, Lindhard and Scharff's formula puts the projectile's loss to them at 2.5 eV (7% of its energy), which is only a rough guide for so slow an atom. The usual cells' sizes and frictions were tested with the learned potential NEP89 and a ZBL repulsion, on 780 impacts of Ar at 25 to 75 eV on 13 surfaces, against cells of about 800 to 1,500 atoms, which for the amorphous ones were wider but no deeper. The projectile's fate was the same in 97%, and the energy that it kept differed by a mean 0.4% of the impact's. Where either cell lost an atom off its top, both lost as many in about 70%. The counts of broken bonds differed by 28% of their mean. This sort of impact hasn't been checked against measurements.", "doubts": ["Some of these results are doubtful; see the notes after them."], "depths": "Depths count down from the host's top, which is the highest atom of its own elements in the slab at rest, outside any loose molecule, and are negative above that. Bonds are judged by distance.", "first_atoms_near_the_line_of_flight_in_r²SCAN": [{"atom": "F", "depth_Å": 0.53, "off_the_line_by_Å": 1.44, "bonded_to": "1 Si", "its_shortest_bond_Å": 1.6, "Bader_charge_e": -0.85}, {"atom": "Si", "depth_Å": 3.48, "off_the_line_by_Å": 0.89, "bonded_to": "4 Si", "its_shortest_bond_Å": 2.33}, {"atom": "Si", "depth_Å": 4.78, "off_the_line_by_Å": 1.36, "bonded_to": "4 Si", "its_shortest_bond_Å": 2.37}, {"atom": "Si", "depth_Å": 6.22, "off_the_line_by_Å": 1.83, "bonded_to": "4 Si", "its_shortest_bond_Å": 2.35}], "outcome_in_r²SCAN": "The Ar is reflected, and keeps 0.65 eV (1.9% of its energy). Knocked off the top: SiF₂. Once relaxed, atoms of the slab that have moved by over 1 Å: 2 Si and 1 F (the deepest began 6.2 Å beneath the host's top). The furthest move is 4.34 Å. Bonds between its remaining atoms that are broken: 5 Si–Si. New ones: 7 Si–Si and 1 Si–F (1.61 to 2.68 Å).", "the_trajectory_in_r²SCAN": {"fs": 723, "steps": 285, "the_projectile's_greatest_depth_Å": 3.54, "its_closest_approaches_Å": {"F": 1.77, "Si": 1.54}, "falls_to_a_lower_electronic_state": ["0.19 eV at 88 fs", "0.10 eV at 219 fs"], "what_came_clear": [{"what": "SiF₂", "through": "the top", "clear_after_fs": 369, "from_depths_Å": [-0.4, 0.2, -1.0], "degrees_from_the_normal": 16, "cost_of_the_rest_of_its_way_when_taken_out_eV": -0.02, "kinetic_energy_of_spinning_and_vibrating_then_eV": 0.05}, {"what": "Ar", "through": "the top", "clear_after_fs": 723, "kinetic_energy_far_away_eV": 0.65, "degrees_from_the_normal": 9, "turned_by_degrees": 171, "cost_of_the_rest_of_its_way_when_taken_out_eV": 0.01}], "greatest_kinetic_energy_of_one_of_the_slab's_atoms_eV": {"Si": {"in_the_trajectory": 15.58, "from_a_head-on_collision_of_two_free_atoms": 33.94}, "F": {"in_the_trajectory": 3.08, "from_a_head-on_collision_of_two_free_atoms": 30.58}}, "where_the_energy_is_at_the_end_eV": {"the_motion_of_all_that_left": 1.47, "the_motion_of_all_that_stayed": 2.07, "potential_energy": 10.92, "taken_up_by_friction": 20.49, "lost_in_changes_of_electronic_state": 0.29, "lost_by_the_total's_error": -0.25}, "some_steps": {"columns": ["fs", "the projectile's depth, Å", "its kinetic energy, eV", "its nearest atom, Å", "the slab's kinetic energy, eV", "the potential energy, eV"], "rows": [[1.0, -3.0, 35.03, "F 3.25", 0.0, -0.02], [6.0, -2.35, 35.0, "F 2.89", 0.0, 0.0], [11.0, -1.7, 34.77, "F 2.65", 0.0, 0.24], [16.0, -1.05, 33.68, "F 2.14", 0.03, 1.3], [21.2, -0.4, 30.48, "F 1.81", 0.61, 3.94], [26.7, 0.24, 27.97, "F 1.85", 2.84, 4.21], [32.3, 0.86, 26.97, "F 2.19", 4.0, 4.05], [38.2, 1.48, 22.79, "Si 2.07", 4.43, 7.81], [46.7, 2.2, 7.8, "Si 1.54", 9.14, 18.2], [153.0, 3.21, 0.13, "Si 2.86", 5.49, 18.82], [348.0, 3.02, 0.6, "Si 2.97", 3.78, 14.17], [540.0, 0.64, 0.82, "F 2.57", 3.22, 11.38], [714.0, -2.27, 0.67, "F 3.55", 2.18, 10.88]]}}, "the_hardest_collision": {"about": "The step with the greatest force on the projectile, before anything had left. Its potential energy counts from the slab at rest and the projectile far away, and is a single point in each method on r²SCAN's structures. ", "fs": 46.7, "depth_Å": 2.2, "nearest_atom": "Si", "distance_Å": 1.54, "r²SCAN_force_eV_per_Å": 35.6, "the_projectile's_kinetic_energy_eV": 7.8, "potential_energy_eV": {"r²SCAN": 18.2, "r²SCAN+rVV10": 18.0, "PBEsol": 16.95, "RPBE": 18.45}, "the_methods'_spread": "1.50 eV, which is 4% of the impact's energy"}, "afterwards": {"about": "The slab was relaxed in r²SCAN to forces of 0.05 eV/Å, which can leave a few tenths of an eV of strain. The lasting energy is that of this slab, and of each atom or group that was taken out, relaxed and at rest, over the untouched slab's and the free projectile's. The other methods' are single points on r²SCAN's structures. One k-point couples the damage to its periodic images, so each method's value includes +0.28 eV, by which a shifted 2×2 mesh changes r²SCAN's on the same structures.", "lasting_energy_eV (negative is downhill)": {"r²SCAN": 8.66, "r²SCAN+rVV10": 8.88, "PBEsol": 7.33, "RPBE": 7.15}, "methods_on_its_sign": "they agree", "starting_places_with_no_like_atom_within_1_Å": "3 Si and 3 F", "the_furthest_moves_of_over_1_Å": ["Si from 0.17 0.88 -3.48 to -0.90 -0.95 -7.27", "F from -0.53 -1.34 -0.53 to -1.43 -3.32 -0.71", "Si from 0.07 -1.83 -6.22 to 0.15 -1.27 -5.36"]}, "starting_structure": {"about": "36 atoms at and beneath the first contact, relaxed in r²SCAN. All places are in Cartesian Å, with x and y from the aim, and z from the host's top. The line of flight crosses x = y = 0 at z = 0.00.", "cell": [[10.872, 10.872, 0.0], [-10.872, 10.872, 0.0], [0.0, 0.0, 24.9]], "r²SCAN_gap_on_these_k-points_eV": 1.62, "atoms": ["F 2.25 -1.19 0.98", "F -0.67 -3.47 0.95", "F 3.07 3.04 0.59", "F -2.63 0.88 0.50", "F 0.45 2.84 0.39", "F -2.75 -2.21 0.35", "Si 3.83 1.78 0.00", "Si 2.89 -0.31 -0.19", "Si -1.35 -2.68 -0.23", "F -1.09 4.78 -0.22", "F -0.53 -1.34 -0.53", "Si 4.98 -1.44 -0.78", "F 1.42 -3.17 -0.81", "Si -0.11 3.68 -0.85", "Si 2.55 -4.32 -0.96", "F -3.98 2.47 -1.01", "Si -2.98 1.19 -1.02", "Si -4.15 -0.49 -2.12", "Si 1.43 4.89 -2.14", "Si 4.21 -3.18 -2.16", "Si -1.27 2.22 -2.23", "Si -1.75 -3.68 -2.29", "Si 2.06 0.00 -2.35", "Si 3.75 1.75 -2.37", "Si -2.72 -1.87 -3.47", "Si 0.17 0.88 -3.48", "Si 2.79 3.55 -3.52", "Si 0.06 -4.61 -3.51", "Si -2.57 3.65 -3.56", "Si 2.89 -1.82 -3.59", "Si -1.26 -0.51 -4.78", "Si 1.42 -3.18 -4.83", "Si 1.43 2.25 -4.92", "Si 4.21 -0.51 -5.00", "Si -2.61 0.89 -6.18", "Si 0.07 -1.83 -6.22"]}, "notes_on_the_results": {"doubts": ["The run reached its limit of time at 702 fs, and was stopped at 723, so more might yet have happened."]}, "run_times": ["r²SCAN relaxation in VASP (176 atoms): 3,871 s on 32 vCPUs (AMD EPYC).", "single points of a free atom or molecule in VASP, in several spin states (r²SCAN), 2 runs (1 to 3 atoms): 32 to 54 s each on 16 vCPUs (AMD EPYC, Intel Xeon).", "a leg of a r²SCAN trajectory in VASP, 10 runs (177 atoms): 901 to 10,540 s each on 32 vCPUs (AMD EPYC, Intel Xeon).", "single points in VASP (r²SCAN, r²SCAN+rVV10, PBEsol, RPBE), 3 runs (173 to 177 atoms): 341 to 600 s each on 32 vCPUs (AMD EPYC, Intel Xeon).", "single points of a free atom or molecule in VASP, in several spin states (r²SCAN, r²SCAN+rVV10, PBEsol, RPBE), 2 runs (1 to 3 atoms): 54 to 112 s each on 16 vCPUs (AMD EPYC).", "r²SCAN relaxation in VASP, after an impact (173 atoms): 4,295 s on 32 vCPUs (Intel Xeon).", "r²SCAN relaxation in VASP, after an impact (3 atoms): 222 s on 4 vCPUs (Intel Xeon).", "single point in VASP (r²SCAN), 2 runs (173 to 176 atoms): 560 to 701 s each on 32 vCPUs (AMD EPYC, Intel Xeon).", "r²SCAN single point in VASP, with Bader's charges by critic2 (176 atoms): 1,008 s on 32 vCPUs (AMD EPYC)."]}